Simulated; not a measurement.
{"material": "P4₂/mnm IrO₂(110) on R-3m SrNiF₆(11-20)", "family": "metals on semiconductors and insulators", "design": {"substrate": "SrNiF6", "film": "IrO2", "fit": 1}, "method": "One abrupt interface between two stoichiometric slabs in vacuum, at 0 K, with the film strained to the substrate. Indices are on the axes of each space group's standard setting. Each crystal was relaxed beforehand in r²SCAN+rVV10 in VASP. The learned potential PET-MAD ranked its faces and endings, and with D3 chose the arrangement, and but for magnetic metals and some other magnets set the film's thinning and inner displacements and each slab's far face, which DFT holds as they are. r²SCAN+rVV10 in our DFT code (PAW, 480 eV, dipole correction) relaxed up to 6 Å on each side of the interface, and the same atoms of each slab alone, for up to three pairs of endings. The values are those of the pair with the highest work of separation less the cost of its two cuts, which is the potential's less what the bare slabs gain in DFT. Band edges are those of the unstrained bulk crystals in HSE06, plus any spin–orbit shift from r²SCAN in VASP, lined up by the atoms' potentials in each slab's middle, and followed to the interface along any field there.", "check_against_measurements": {"summary": "The barriers were compared with published measurements on 249 pairs, whatever face was measured and with a pair's two barriers related by its measured gap, and were 0.45 eV off for electrons and 0.53 for holes (root mean square), with the largest misses on wide gaps. Their differences between two substrates under one metal beat predicting none, though for electrons only narrowly without the gaps of over 5 eV, but those between two metals on one substrate didn't: they were 0.44 eV off against 0.38, though 70% of those measured at 0.2 eV or more had the right sign. The works were compared with those of 62 pairs, mostly from liquid drops on ceramics or glass and then raised by 28% (the median by which the solid metals' calculated surface energies exceed their liquids' measured surface tensions), and were 0.76 J/m² too high on average, most of all on nitrides, SiC and diamond, and their differences were worse than predicting none (1.04 against 0.54 J/m²). The dipole is unchecked. Where two metals' barriers were calculated to differ by 0.65 eV or more, the measured difference was typically a third of that, so a ranking of metals is the calculation's, and may not hold in real contacts. The 25 electron barriers that were calculated at 0.6 eV or less, with 1.5 eV or more for holes, were 0.5 eV too low on average. About a fifth of the library was added after this comparison: most of its magnets, ordered alloys and semimetals, every crystal of over 24 atoms, and those with Pr, Nd or a noble gas. Eleven electron barriers with those metals, seven of them Cr's, were then 0.77 eV off, or 0.43 without Cr on BN, which was 2.2 eV too low. Three more were stopped unfinished.", "properties": {"electron barrier": {"bar": "missed, with an error in a change of substrate of 0.63 eV, against a bar of 0.40 and 1.31 for predicting no change", "least_change_taken_as_resolved": "0.65 eV"}, "hole barrier": {"bar": "missed, with an error in a change of substrate of 0.80 eV, against a bar of 0.40 and 1.71 for predicting no change", "least_change_taken_as_resolved": "0.8 eV"}}, "failed": {"a barrier's change between two metals on one substrate": "an error of 0.44 eV, against a bar of 0.40 and 0.38 for predicting no change", "work of separation": "an error in a change of 1.04 J/m², against a bar of 0.45 and 0.54 for predicting no change"}}, "known_limit": "Against measurements of liquid metals on crystals with a gap, this method's works of separation did worse than predicting no change. They are those of ideal, clean faces, and can be many times the measured ones, above all on diamond, SiC and nitrides.", "warnings": ["Nothing tests how far the two crystals would react in time, or whether this interface could be grown. Other faces, endings or oxygen contents can give very different values."], "caution": "Some of these results are doubtful; see the notes after them.", "substrate": {"formula": "SrNiF6", "space_group": "R-3m", "lattice_lengths_A": [7.042, 7.042, 6.602], "face": "(11-20)", "cells_in_the_ending": 1, "outer_planes_before_relaxing": "F₂, SrNiF₂ at 1.2 Å, F₂ at 2.5 Å", "on_the_relaxed_bare_face": "each element's outermost atom lies at a depth of 0.0 Å for F, 1.2 Å for Ni and 1.4 Å for Sr", "hse06_gap_eV": 3.84, "r2scan_rvv10_gap_without_spin_orbit_coupling_eV": 2.03, "spin_orbit_coupling_included": true, "bare_ionisation_energy_eV": 10.81, "bare_electron_affinity_eV": 6.98}, "film": {"formula": "IrO2", "space_group": "P4_2/mnm", "lattice_lengths_A": [4.47, 4.47, 3.159], "face": "(110)", "cells_in_the_ending": 1, "outer_planes_before_relaxing": "O, Ir₂O₂ at 1.2 Å, O at 2.4 Å", "on_the_relaxed_bare_face": "each element's outermost atom lies at a depth of 0.0 Å for O and 1.2 Å for Ir", "note": "The lattice lengths are the unstrained crystal's, and the bare levels the strained film's.", "bare_work_function_eV": 6.02}, "fit": "4 cells of IrO₂(110) on 3 of SrNiF₆(11-20), with [1-10] along [0001], in 80.5 Å² and 240 atoms; the film is strained by +4.4% and −3.5% in the plane and +0.7% along its normal", "values": {"electron_barrier_eV": 0.56, "hole_barrier_eV": 3.28, "work_of_separation_J_per_m2": 0.88, "shortest_distance_across_A": 2.01, "interface_dipole_eV": -1.52}, "standard_errors": {"electron_barrier_eV": 0.2, "hole_barrier_eV": 0.2, "interface_dipole_eV": 0.2}, "definitions": {"electron_barrier_eV": "The substrate's conduction edge less the Fermi level.", "hole_barrier_eV": "The Fermi level less the substrate's valence edge.", "work_of_separation_J_per_m2": "The energy to part the interface into two relaxed slabs, with the film still strained.", "shortest_distance_across_A": "The shortest distance between an atom of the substrate and one of the film.", "interface_dipole_eV": "How far joining raises the film's levels against the substrate's, from where a common vacuum level puts them.", "standard_errors": "Rough allowances for tied endings, a field in a slab, charge in r²SCAN's bands or a semimetal's gap on the k-mesh. They aren't statistical, and leave out the method's own error."}, "search": ["the learned potential PET-MAD, with D3's dispersion, relaxed 32 placings, and has a work of separation of 0.98 J/m² for this one", "SrNiF₆ ends, before relaxing and in one cell of its face, in F₂, SrNiF₂ at 1.2 Å, F₂ at 2.5 Å", "IrO₂ ends, before relaxing and in one cell of its face, in O, Ir₂O₂ at 1.2 Å, O at 2.4 Å"], "other_endings": [], "bonding": "shortest distance across 2.01 Å (Ir–F, the film's atom first); contacts within 1.17 times their covalent radii and 0.7 Å of both atoms' shortest: Ir–F 2.5 per nm² at 2.01 Å, O–Sr 2.5 per nm² at 2.97 Å", "structure": {"cell_A": [[3.142, 5.806, 0.0], [-10.727, 5.806, 0.0], [0.0, 0.0, 48.0]], "symbols": "F F Sr Ni F F F F F F Sr Ni F F F F F F Sr Ni F F F F F F Sr Ni F F F F F F Sr Ni F F F F F F Sr Ni F F F F F F Sr Ni F F F F F F Sr Ni F F F F F F Sr Ni F F F F F F Sr Ni F F F F F F Sr Ni F F F F F F Sr Ni F F F F F F Sr Ni F F F F F F Sr Ni F F F F F F Sr Ni F F F F F F Sr Ni F F F F F F Sr Ni F F F F F F Sr Ni F F F F O Ir Ir O O O O Ir Ir O O O O Ir Ir O O O O Ir Ir O O O O Ir Ir O O O O Ir Ir O O O O Ir Ir O O O O Ir Ir O O O O Ir Ir O O O O Ir Ir O O O O Ir Ir O O O O Ir Ir O O O O Ir Ir O O O O Ir Ir O O O O Ir Ir O O O O Ir Ir O O O", "substrate_atoms": 144, "positions_from_the_learned_potential_A": [[-2.72, 6.51, 7.1], [-6.38, 10.93, 7.12], [-6.85, 8.72, 8.51], [-8.42, 5.81, 8.31], [-7.6, 4.23, 8.28], [-4.61, 7.4, 8.3], [-9.5, 5.17, 9.59], [-2.68, 6.44, 9.57], [-3.42, 9.33, 10.72], [-5.66, 8.11, 10.73], [-0.01, 0.0, 11.92], [-4.53, 8.71, 11.96], [-3.79, 7.1, 11.94], [-5.28, 10.32, 11.95], [-5.67, 8.1, 13.18], [-3.4, 9.32, 13.18], [-2.66, 6.41, 14.24], [-9.55, 5.2, 14.24], [-6.84, 8.71, 15.47], [-8.42, 5.81, 15.47], [-7.68, 4.19, 15.47], [-4.53, 7.42, 15.47], [-9.55, 5.2, 16.7], [-2.66, 6.41, 16.7], [-3.4, 9.32, 17.76], [-5.67, 8.1, 17.76], [-7.58, 11.61, 18.99], [-4.53, 8.71, 18.99], [-3.8, 7.09, 18.99], [-5.27, 10.33, 18.99], [-5.67, 8.1, 20.22], [-3.4, 9.32, 20.22], [-2.66, 6.41, 21.29], [-9.55, 5.2, 21.29], [-6.85, 8.71, 22.4], [-8.41, 5.8, 22.52], [-7.64, 4.2, 22.55], [-4.59, 7.41, 22.57], [-9.5, 5.16, 23.79], [-2.71, 6.42, 23.76], [-3.65, 9.06, 24.94], [-5.85, 7.89, 25.4], [-6.2, 5.54, 25.85], [-4.54, 8.54, 26.41], [-3.82, 6.9, 26.45], [-5.29, 10.18, 26.47], [-5.53, 7.95, 28.0], [-3.21, 9.15, 27.35], [-7.34, 6.51, 7.1], [-0.28, 5.13, 7.12], [-0.74, 2.91, 8.51], [0.83, 5.81, 8.31], [1.64, 4.23, 8.28], [-9.23, 7.4, 8.3], [-0.26, 5.17, 9.59], [-7.31, 6.44, 9.57], [-8.05, 9.33, 10.72], [0.45, 2.3, 10.73], [-1.49, 5.81, 11.92], [1.57, 2.91, 11.96], [-8.41, 7.1, 11.94], [0.82, 4.51, 11.95], [0.44, 2.3, 13.18], [-8.02, 9.32, 13.18], [-7.28, 6.41, 14.24], [-0.3, 5.2, 14.24], [-0.74, 2.9, 15.47], [0.83, 5.81, 15.47], [1.57, 4.19, 15.47], [-9.15, 7.42, 15.47], [-0.3, 5.2, 16.7], [-7.28, 6.41, 16.7], [-8.02, 9.32, 17.76], [0.44, 2.3, 17.76], [-1.48, 5.81, 18.99], [-9.16, 8.71, 18.99], [-8.42, 7.09, 18.99], [0.84, 4.52, 18.99], [0.44, 2.3, 20.22], [-8.02, 9.32, 20.22], [-7.28, 6.41, 21.29], [-0.3, 5.2, 21.29], [-0.75, 2.93, 22.4], [0.86, 5.8, 22.51], [1.63, 4.2, 22.56], [-9.18, 7.41, 22.56], [-0.24, 5.18, 23.77], [-7.32, 6.44, 23.79], [-7.85, 9.52, 25.4], [0.67, 2.56, 24.96], [0.1, 0.26, 25.85], [1.59, 3.06, 26.42], [-8.4, 7.22, 26.45], [0.87, 4.7, 26.5], [0.26, 2.43, 27.37], [-8.13, 9.43, 28.0], [-1.24, 0.7, 7.1], [-4.9, 5.13, 7.12], [-5.37, 2.91, 8.51], [-3.79, 5.81, 8.31], [-2.98, 4.23, 8.28], [0.01, 7.4, 8.3], [-4.88, 5.17, 9.59], [1.94, 6.44, 9.57], [-1.94, 3.53, 10.72], [-4.18, 2.3, 10.73], [-6.11, 5.81, 11.92], [-3.05, 2.91, 11.96], [-2.31, 1.3, 11.94], [-3.8, 4.51, 11.95], [-4.19, 2.3, 13.18], [-1.92, 3.51, 13.18], [1.96, 6.41, 14.24], [-4.93, 5.2, 14.24], [-2.22, 8.71, 15.47], [-3.79, 5.81, 15.47], [-3.06, 4.19, 15.47], [0.1, 7.42, 15.47], [-4.93, 5.2, 16.7], [1.96, 6.41, 16.7], [-1.92, 3.51, 17.76], [-4.19, 2.3, 17.76], [-6.1, 5.81, 18.99], [-3.05, 2.9, 18.99], [-2.32, 1.28, 18.99], [-3.79, 4.52, 18.99], [-4.19, 2.3, 20.22], [-1.92, 3.51, 20.22], [1.96, 6.41, 21.29], [-4.93, 5.2, 21.29], [-2.21, 8.68, 22.41], [-3.81, 5.8, 22.51], [-3.05, 4.2, 22.49], [0.09, 7.41, 22.5], [-4.96, 5.14, 23.72], [-1.14, 0.65, 23.72], [-2.0, 3.59, 24.78], [-0.98, 8.02, 24.79], [-1.48, 5.8, 25.78], [-3.05, 2.89, 26.04], [-2.08, 1.41, 26.04], [-4.02, 4.38, 26.07], [-0.92, 7.8, 27.22], [-2.03, 3.78, 27.22], [-5.49, 7.98, 40.9], [-7.06, 5.08, 39.61], [-6.83, 8.71, 39.71], [-5.87, 10.48, 39.76], [-7.78, 6.94, 39.75], [-5.49, 7.98, 38.42], [-7.08, 5.04, 37.71], [-5.5, 7.96, 36.48], [-8.41, 5.78, 36.47], [-7.46, 7.54, 36.49], [-6.22, 9.82, 36.47], [-7.07, 5.06, 35.21], [-5.5, 7.96, 34.51], [-7.07, 5.06, 33.27], [-6.84, 8.69, 33.24], [-5.88, 10.45, 33.26], [-7.79, 6.92, 33.26], [-5.5, 7.96, 31.97], [-7.07, 5.07, 31.33], [-5.49, 7.98, 30.02], [-8.41, 5.79, 30.04], [-7.46, 7.55, 30.02], [-6.21, 9.83, 30.02], [-7.01, 5.19, 28.88], [-8.17, 9.43, 40.9], [-9.74, 6.54, 39.61], [1.22, 4.36, 39.71], [2.18, 6.13, 39.76], [0.26, 2.59, 39.75], [-8.17, 9.43, 38.42], [-9.76, 6.49, 37.71], [-8.18, 9.41, 36.48], [-0.37, 1.43, 36.47], [0.59, 3.19, 36.49], [1.82, 5.47, 36.47], [-9.75, 6.51, 35.21], [-8.18, 9.41, 34.51], [-9.75, 6.51, 33.27], [1.22, 4.32, 33.25], [2.17, 6.09, 33.26], [0.26, 2.56, 33.26], [-8.17, 9.41, 31.97], [-9.75, 6.5, 31.33], [-8.18, 9.4, 30.02], [-0.37, 1.41, 30.06], [0.58, 3.18, 30.04], [1.82, 5.45, 30.02], [-9.81, 6.39, 28.88], [-0.13, 5.08, 40.9], [-1.69, 2.18, 39.61], [-1.46, 5.81, 39.71], [-0.51, 7.58, 39.76], [-2.42, 4.04, 39.75], [-0.13, 5.08, 38.42], [-1.72, 2.13, 37.71], [-0.14, 5.06, 36.48], [-3.05, 2.88, 36.47], [-2.09, 4.64, 36.49], [-0.86, 6.92, 36.47], [-1.71, 2.15, 35.21], [-0.14, 5.05, 34.51], [-1.7, 2.15, 33.27], [-1.47, 5.78, 33.26], [-0.52, 7.55, 33.26], [-2.43, 4.02, 33.27], [-0.13, 5.06, 32.03], [-1.71, 2.15, 31.34], [-0.13, 5.05, 30.12], [-3.04, 2.89, 30.05], [-2.07, 4.66, 29.99], [-0.87, 6.91, 29.99], [-1.77, 2.03, 28.93], [-2.81, 6.53, 40.9], [-4.37, 3.63, 39.61], [-4.14, 7.26, 39.71], [-3.19, 9.03, 39.76], [-5.1, 5.49, 39.75], [-2.81, 6.53, 38.42], [-4.4, 3.59, 37.71], [-2.82, 6.51, 36.48], [-5.73, 4.33, 36.47], [-4.78, 6.09, 36.49], [-3.54, 8.37, 36.47], [-4.39, 3.61, 35.21], [-2.82, 6.5, 34.51], [-4.39, 3.61, 33.27], [-4.17, 7.24, 33.25], [-3.2, 9.0, 33.26], [-5.11, 5.47, 33.26], [-2.82, 6.51, 32.03], [-4.38, 3.62, 31.34], [-2.81, 6.53, 30.12], [-5.72, 4.36, 30.06], [-4.76, 6.13, 30.01], [-3.52, 8.4, 30.03], [-4.32, 3.74, 28.93]], "relaxed_positions_A": [[-2.72, 6.51, 7.1], [-6.38, 10.93, 7.12], [-6.85, 8.72, 8.51], [-8.42, 5.81, 8.31], [-7.6, 4.23, 8.28], [-4.61, 7.4, 8.3], [-9.5, 5.17, 9.59], [-2.68, 6.44, 9.57], [-3.42, 9.33, 10.72], [-5.66, 8.11, 10.73], [-0.01, 0.0, 11.92], [-4.53, 8.71, 11.96], [-3.79, 7.1, 11.94], [-5.28, 10.32, 11.95], [-5.67, 8.1, 13.18], [-3.4, 9.32, 13.18], [-2.66, 6.41, 14.24], [-9.55, 5.2, 14.24], [-6.84, 8.71, 15.47], [-8.42, 5.81, 15.47], [-7.68, 4.19, 15.47], [-4.53, 7.42, 15.47], [-9.55, 5.2, 16.7], [-2.66, 6.41, 16.7], [-3.4, 9.32, 17.76], [-5.67, 8.1, 17.76], [-7.58, 11.61, 18.99], [-4.53, 8.71, 18.99], [-3.8, 7.09, 18.99], [-5.27, 10.33, 18.99], [-5.67, 8.1, 20.22], [-3.4, 9.32, 20.22], [-2.66, 6.41, 21.29], [-9.55, 5.2, 21.29], [-6.84, 8.71, 22.54], [-8.41, 5.8, 22.52], [-7.67, 4.19, 22.53], [-4.58, 7.41, 22.55], [-9.51, 5.18, 23.78], [-2.71, 6.42, 23.75], [-3.58, 9.11, 24.89], [-5.82, 7.89, 25.31], [-6.23, 5.56, 25.97], [-4.54, 8.53, 26.36], [-3.81, 6.88, 26.42], [-5.3, 10.18, 26.43], [-5.56, 7.89, 27.98], [-3.22, 9.14, 27.33], [-7.34, 6.51, 7.1], [-0.28, 5.13, 7.12], [-0.74, 2.91, 8.51], [0.83, 5.81, 8.31], [1.64, 4.23, 8.28], [-9.23, 7.4, 8.3], [-0.26, 5.17, 9.59], [-7.31, 6.44, 9.57], [-8.05, 9.33, 10.72], [0.45, 2.3, 10.73], [-1.49, 5.81, 11.92], [1.57, 2.91, 11.96], [-8.41, 7.1, 11.94], [0.82, 4.51, 11.95], [0.44, 2.3, 13.18], [-8.02, 9.32, 13.18], [-7.28, 6.41, 14.24], [-0.3, 5.2, 14.24], [-0.74, 2.9, 15.47], [0.83, 5.81, 15.47], [1.57, 4.19, 15.47], [-9.15, 7.42, 15.47], [-0.3, 5.2, 16.7], [-7.28, 6.41, 16.7], [-8.02, 9.32, 17.76], [0.44, 2.3, 17.76], [-1.48, 5.81, 18.99], [-9.16, 8.71, 18.99], [-8.42, 7.09, 18.99], [0.84, 4.52, 18.99], [0.44, 2.3, 20.22], [-8.02, 9.32, 20.22], [-7.28, 6.41, 21.29], [-0.3, 5.2, 21.29], [-0.72, 2.91, 22.5], [0.86, 5.81, 22.51], [1.62, 4.19, 22.54], [-9.16, 7.42, 22.53], [-0.25, 5.18, 23.75], [-7.31, 6.43, 23.78], [-7.87, 9.52, 25.3], [0.62, 2.49, 24.89], [0.12, 0.23, 25.97], [1.58, 3.06, 26.36], [-8.38, 7.22, 26.42], [0.85, 4.72, 26.44], [0.27, 2.45, 27.34], [-8.11, 9.5, 27.98], [-1.24, 0.7, 7.1], [-4.9, 5.13, 7.12], [-5.37, 2.91, 8.51], [-3.79, 5.81, 8.31], [-2.98, 4.23, 8.28], [0.01, 7.4, 8.3], [-4.88, 5.17, 9.59], [1.94, 6.44, 9.57], [-1.94, 3.53, 10.72], [-4.18, 2.3, 10.73], [-6.11, 5.81, 11.92], [-3.05, 2.91, 11.96], [-2.31, 1.3, 11.94], [-3.8, 4.51, 11.95], [-4.19, 2.3, 13.18], [-1.92, 3.51, 13.18], [1.96, 6.41, 14.24], [-4.93, 5.2, 14.24], [-2.22, 8.71, 15.47], [-3.79, 5.81, 15.47], [-3.06, 4.19, 15.47], [0.1, 7.42, 15.47], [-4.93, 5.2, 16.7], [1.96, 6.41, 16.7], [-1.92, 3.51, 17.76], [-4.19, 2.3, 17.76], [-6.1, 5.81, 18.99], [-3.05, 2.9, 18.99], [-2.32, 1.28, 18.99], [-3.79, 4.52, 18.99], [-4.19, 2.3, 20.22], [-1.92, 3.51, 20.22], [1.96, 6.41, 21.29], [-4.93, 5.2, 21.29], [-2.24, 8.69, 22.5], [-3.82, 5.8, 22.51], [-3.07, 4.2, 22.49], [0.11, 7.41, 22.49], [-4.97, 5.16, 23.72], [-1.13, 0.64, 23.72], [-2.0, 3.6, 24.76], [-0.97, 8.0, 24.76], [-1.48, 5.8, 25.78], [-3.05, 2.89, 26.01], [-2.09, 1.41, 26.01], [-4.02, 4.38, 26.02], [-0.92, 7.81, 27.19], [-2.03, 3.78, 27.19], [-5.49, 7.98, 40.83], [-7.05, 5.09, 39.55], [-6.82, 8.72, 39.65], [-5.87, 10.49, 39.69], [-7.78, 6.95, 39.69], [-5.49, 7.99, 38.36], [-7.08, 5.04, 37.64], [-5.5, 7.97, 36.41], [-8.41, 5.79, 36.41], [-7.46, 7.55, 36.42], [-6.22, 9.83, 36.4], [-7.07, 5.06, 35.15], [-5.5, 7.96, 34.45], [-7.07, 5.06, 33.2], [-6.84, 8.69, 33.19], [-5.88, 10.45, 33.2], [-7.79, 6.93, 33.2], [-5.49, 7.98, 31.93], [-7.08, 5.07, 31.26], [-5.49, 7.98, 29.98], [-8.41, 5.79, 29.99], [-7.46, 7.55, 29.98], [-6.21, 9.83, 29.98], [-7.0, 5.2, 28.81], [-8.17, 9.44, 40.83], [-9.74, 6.54, 39.55], [1.22, 4.36, 39.65], [2.18, 6.13, 39.69], [0.26, 2.59, 39.69], [-8.17, 9.44, 38.36], [-9.76, 6.49, 37.64], [-8.18, 9.42, 36.41], [-0.36, 1.43, 36.41], [0.59, 3.2, 36.42], [1.82, 5.48, 36.4], [-9.75, 6.51, 35.15], [-8.18, 9.41, 34.45], [-9.75, 6.51, 33.2], [1.22, 4.33, 33.19], [2.17, 6.1, 33.2], [0.26, 2.57, 33.19], [-8.18, 9.4, 31.93], [-9.74, 6.5, 31.26], [-8.18, 9.41, 29.98], [-0.37, 1.42, 30.01], [0.59, 3.18, 30.0], [1.82, 5.46, 30.01], [-9.81, 6.38, 28.81], [-0.13, 5.08, 40.83], [-1.69, 2.19, 39.55], [-1.46, 5.82, 39.65], [-0.5, 7.58, 39.69], [-2.42, 4.05, 39.69], [-0.12, 5.08, 38.36], [-1.71, 2.14, 37.64], [-0.13, 5.06, 36.41], [-3.05, 2.89, 36.41], [-2.09, 4.65, 36.42], [-0.86, 6.93, 36.4], [-1.7, 2.16, 35.15], [-0.13, 5.06, 34.45], [-1.7, 2.16, 33.2], [-1.47, 5.79, 33.2], [-0.52, 7.55, 33.2], [-2.43, 4.02, 33.2], [-0.13, 5.06, 31.96], [-1.7, 2.16, 31.27], [-0.13, 5.06, 30.06], [-3.04, 2.89, 30.0], [-2.08, 4.65, 29.98], [-0.87, 6.93, 29.98], [-1.77, 2.02, 28.86], [-2.81, 6.53, 40.83], [-4.37, 3.64, 39.55], [-4.14, 7.27, 39.65], [-3.19, 9.03, 39.69], [-5.1, 5.5, 39.69], [-2.81, 6.53, 38.36], [-4.4, 3.59, 37.64], [-2.82, 6.51, 36.41], [-5.73, 4.34, 36.41], [-4.77, 6.1, 36.42], [-3.54, 8.38, 36.4], [-4.39, 3.61, 35.15], [-2.82, 6.51, 34.45], [-4.39, 3.61, 33.2], [-4.17, 7.24, 33.19], [-3.21, 9.0, 33.19], [-5.11, 5.48, 33.2], [-2.82, 6.51, 31.96], [-4.38, 3.61, 31.27], [-2.82, 6.52, 30.06], [-5.72, 4.35, 30.01], [-4.77, 6.12, 30.01], [-3.53, 8.39, 30.0], [-4.32, 3.75, 28.86]], "largest_force_eV_per_A": 0.046}, "notes_on_the_results": {"warnings": ["The Fermi level has reached r²SCAN's own conduction band, whose carriers hold it back, so the barriers are less sure. The edges are read just behind the relaxed atoms."]}, "run_times": ["structure search with the learned potential PET-MAD and D3 (240 atoms): 533 s on 16 vCPUs (Intel Xeon).", "r²SCAN+rVV10 potentials and edges of a bulk crystal in our DFT code (8 atoms): 7 s on 16 vCPUs (AMD EPYC).", "HSE06 band edges of a bulk crystal in our DFT code (8 atoms): 7 s on 16 vCPUs (AMD EPYC).", "r²SCAN+rVV10 relaxation of a slab in our DFT code, 3 runs (96 to 240 atoms): 237 to 1,583 s each on 16 vCPUs (Intel Xeon).", "r²SCAN+rVV10 single point of a slab in our DFT code (240 atoms): 624 s on 60 vCPUs (AMD EPYC).", "r²SCAN+rVV10 single point of a slab in our DFT code, 2 runs (96 to 144 atoms): 176 to 212 s each on 16 vCPUs (AMD EPYC, Intel Xeon)."]}